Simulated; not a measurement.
{"series": "On bare CoO(100), one Co atom takes 2 Cl and then 2 of a neutral base", "what_changes": "the ligand", "about": "These values are gathered from the members' own records, and the series may have further members that aren't given here. A pair of members is compared in the methods that have both. The methods disagree on it if two put it in opposite orders, each by more than any stated margin, and it's otherwise too close to tell if one is within that margin. Signs are counted likewise. A percentage is null where the mean size is within the margin. Agreement between methods doesn't show that they're right.", "quantities": [{"quantity": "the energy to take up the last ligand, in eV", "methods_and_checks": ["A model of a step in thermal atomic layer etching. Materials and reagents are varied systematically, so this pair needn't be a known or workable etch. Each value is the energy of its equation's right side less the left, so a large positive one is a very unfavourable step. What isn't in square brackets is a gas. Each gas is the one written molecule, though some would condense or form dimers, as those of Al and Ga do strongly. Plane-wave PAW DFT, with no zero-point terms. Learned potentials proposed the structures, r²SCAN+rVV10 converged them, and any other method is a single point on those. RPBE has no dispersion term, so can put a state that dispersion binds, as it does a large adsorbed molecule, far too high. This sort of step hasn't been checked against measurements on surfaces. With two or more ligands on the atom, one search alone can miss a far lower form. "], "members": [{"member": "CO", "note": "[Co with 2 Cl and 1 CO, 2 H] + CO → [Co with 2 Cl and 2 CO, 2 H]. In r²SCAN+rVV10 another spin of the surface lies within 0.3 eV, which the other methods didn't calculate and may prefer. With 2 Cl and 1 CO, the Co atom has moved 3.4 Å from its site, and is already partly removed. In the surface with 2 Cl and 1 CO on its Co atom and 2 H on its O atoms, the gap has all but closed in r²SCAN+rVV10, and the methods can differ much over that. On the surface CoC₂O₂Cl₂ is held as an anion, with a Bader charge of -0.8. With 2 Cl and 2 CO, the Co atom has moved 3.8 Å from its site, and is already partly removed. In the surface with 2 Cl and 2 CO on its Co atom and 2 H on its O atoms, the gap has all but closed in r²SCAN+rVV10, and the methods can differ much over that. By a learned potential, the surface with 2 Cl and 2 CO on its Co atom and 2 H on its O atoms is metastable by about 1.0 eV. HSE06-D3(BJ) and rev-vdW-DF2 are less sure here. Its own record lists a doubt.", "r²SCAN+rVV10": -0.96, "HSE06-D3(BJ)": -0.5, "rev-vdW-DF2": -1.2, "RPBE": -0.74}, {"member": "NH₃", "note": "[Co with 2 Cl and 1 NH₃, 2 H] + NH₃ → [Co with 2 Cl and 2 NH₃, 2 H]. With 2 Cl and 1 NH₃, a form with a ligand on a neighbouring atom may lie lower. With 2 Cl and 1 NH₃, the Co atom has moved 2.3 Å from its site, and is already partly removed. With 2 Cl and 2 NH₃, a form with a ligand on a neighbouring atom may lie lower. With 2 Cl and 2 NH₃, the Co atom has moved 3.0 Å from its site, and is already partly removed. HSE06-D3(BJ) and rev-vdW-DF2 are less sure here. Its own record lists a doubt.", "r²SCAN+rVV10": -0.53, "HSE06-D3(BJ)": -0.4, "rev-vdW-DF2": -0.59, "RPBE": -0.1}, {"member": "PMe₃", "note": "[Co with 2 Cl and 1 PMe₃, 2 H] + PMe₃ → [Co with 2 Cl and 2 PMe₃, 2 H]. With 2 Cl and 2 PMe₃, a form with a ligand on a neighbouring atom may lie lower. With 2 Cl and 2 PMe₃, the Co atom has moved 3.2 Å from its site, and is already partly removed. PMe₃ is trimethylphosphine. HSE06-D3(BJ) and rev-vdW-DF2 are less sure here. Its own record lists a doubt.", "r²SCAN+rVV10": -0.75, "HSE06-D3(BJ)": -0.71, "rev-vdW-DF2": -0.78, "RPBE": 0.11}, {"member": "py", "note": "[Co with 2 Cl and 1 py, 2 H] + pyridine → [Co with 2 Cl and 2 py, 2 H]. With 2 Cl and 1 py, the Co atom has moved 3.3 Å from its site, and is already partly removed. With 2 Cl and 2 py, the Co atom has moved 3.2 Å from its site, and is already partly removed. py is pyridine. By DFT, the surface with 2 Cl and 2 py on its Co atom and 2 H on its O atoms is metastable by about 0.3 eV. HSE06-D3(BJ) and rev-vdW-DF2 are less sure here. Its own record lists a doubt.", "HSE06-D3(BJ)": -0.65, "rev-vdW-DF2": -0.51, "RPBE": 0.43}]}, {"quantity": "the energy for the atom to leave with its ligands, in eV", "methods_and_checks": ["A model of a step in thermal atomic layer etching. Materials and reagents are varied systematically, so this pair needn't be a known or workable etch. Each value is the energy of its equation's right side less the left, so a large positive one is a very unfavourable step. What isn't in square brackets is a gas. Each gas is the one written molecule, though some would condense or form dimers, as those of Al and Ga do strongly. Plane-wave PAW DFT, with no zero-point terms. Learned potentials proposed the structures, r²SCAN+rVV10 converged them, and any other method is a single point on those. RPBE has no dispersion term, so can put a state that dispersion binds, as it does a large adsorbed molecule, far too high. This sort of step hasn't been checked against measurements on surfaces. With two or more ligands on the atom, one search alone can miss a far lower form. "], "members": [{"member": "CO", "note": "[Co with 2 Cl and 2 CO, 2 H] → [vacancy, 2 H] + CoCl₂(CO)₂. In r²SCAN+rVV10 another spin of the surface lies within 0.3 eV, which the other methods didn't calculate and may prefer. On the surface CoC₂O₂Cl₂ is held as an anion, with a Bader charge of -0.8. With 2 Cl and 2 CO, the Co atom has moved 3.8 Å from its site, and is already partly removed. In the surface with 2 Cl and 2 CO on its Co atom and 2 H on its O atoms, the gap has all but closed in r²SCAN+rVV10, and the methods can differ much over that. In r²SCAN+rVV10 another spin of CoCl₂(CO)₂ lies within 0.3 eV, which the other methods didn't calculate and may prefer. By a learned potential, the surface with 2 Cl and 2 CO on its Co atom and 2 H on its O atoms is metastable by about 1.0 eV. HSE06-D3(BJ) and rev-vdW-DF2 are less sure here. Its own record lists a doubt.", "r²SCAN+rVV10": 3.25, "HSE06-D3(BJ)": 1.8, "rev-vdW-DF2": 3.17, "RPBE": 1.66}, {"member": "NH₃", "note": "[Co with 2 Cl and 2 NH₃, 2 H] → [vacancy, 2 H] + CoCl₂(NH₃)₂. With 2 Cl and 2 NH₃, a form with a ligand on a neighbouring atom may lie lower. With 2 Cl and 2 NH₃, the Co atom has moved 3.0 Å from its site, and is already partly removed. In r²SCAN+rVV10 another spin of CoCl₂(NH₃)₂ lies within 0.3 eV, which the other methods didn't calculate and may prefer. HSE06-D3(BJ) and rev-vdW-DF2 are less sure here. Its own record lists a doubt.", "r²SCAN+rVV10": 2.38, "HSE06-D3(BJ)": 2.32, "rev-vdW-DF2": 2.17, "RPBE": 0.4}, {"member": "PMe₃", "note": "[Co with 2 Cl and 2 PMe₃, 2 H] → [vacancy, 2 H] + CoCl₂(PMe₃)₂. With 2 Cl and 2 PMe₃, a form with a ligand on a neighbouring atom may lie lower. With 2 Cl and 2 PMe₃, the Co atom has moved 3.2 Å from its site, and is already partly removed. In r²SCAN+rVV10 another spin of CoCl₂(PMe₃)₂ lies within 0.3 eV, which the other methods didn't calculate and may prefer. HSE06-D3(BJ) and rev-vdW-DF2 are less sure here. Its own record lists a doubt.", "r²SCAN+rVV10": 2.51, "HSE06-D3(BJ)": 2.48, "rev-vdW-DF2": 2.35, "RPBE": -0.12}, {"member": "py", "note": "[Co with 2 Cl and 2 py, 2 H] → [vacancy, 2 H] + CoCl₂(py)₂. With 2 Cl and 2 py, the Co atom has moved 3.2 Å from its site, and is already partly removed. By DFT, the surface with 2 Cl and 2 py on its Co atom and 2 H on its O atoms is metastable by about 0.3 eV. HSE06-D3(BJ) and rev-vdW-DF2 are less sure here. Its own record lists a doubt.", "r²SCAN+rVV10": 2.55, "HSE06-D3(BJ)": 2.61, "rev-vdW-DF2": 2.14, "RPBE": -0.47}], "agreement": {"margin": 0.03, "all methods but RPBE": {"on_each_member's_sign": {"agree": 4, "disagree": 0}, "on_each_pair's_order": {"agree": 1, "disagree": 4, "too_close_to_tell": 1}}, "all methods": {"on_each_member's_sign": {"agree": 2, "disagree": 2}, "on_each_pair's_order": {"agree": 0, "disagree": 6}}, "HSE06-D3(BJ) against r²SCAN+rVV10": {"on_each_member's_sign": {"agree": 4, "disagree": 0}, "on_each_pair's_order": {"agree": 3, "disagree": 3}, "mean_difference": -0.37, "mean_absolute_difference_as_percent_of_the_mean_size": 15.0, "mean_absolute_difference_in_changes_between_members_as_percent_of_their_mean_size": 172.1}, "rev-vdW-DF2 against r²SCAN+rVV10": {"on_each_member's_sign": {"agree": 4, "disagree": 0}, "on_each_pair's_order": {"agree": 4, "disagree": 1, "too_close_to_tell": 1}, "mean_difference": -0.215, "mean_absolute_difference_as_percent_of_the_mean_size": 8.0, "mean_absolute_difference_in_changes_between_members_as_percent_of_their_mean_size": 39.2}, "RPBE against r²SCAN+rVV10": {"on_each_member's_sign": {"agree": 2, "disagree": 2}, "on_each_pair's_order": {"agree": 3, "disagree": 3}, "mean_difference": -2.3, "mean_absolute_difference_as_percent_of_the_mean_size": 86.2, "mean_absolute_difference_in_changes_between_members_as_percent_of_their_mean_size": 186.4}}}, {"quantity": "the energy of the whole removal from this site, in eV", "methods_and_checks": ["A model of a step in thermal atomic layer etching. Materials and reagents are varied systematically, so this pair needn't be a known or workable etch. Each value is the energy of its equation's right side less the left, so a large positive one is a very unfavourable step. What isn't in square brackets is a gas. Each gas is the one written molecule, though some would condense or form dimers, as those of Al and Ga do strongly. Plane-wave PAW DFT, with no zero-point terms. Learned potentials proposed the structures, r²SCAN+rVV10 converged them, and any other method is a single point on those. RPBE has no dispersion term, so can put a state that dispersion binds, as it does a large adsorbed molecule, far too high. This sort of step hasn't been checked against measurements on surfaces. With two or more ligands on the atom, one search alone can miss a far lower form. "], "members": [{"member": "CO", "note": "[surface] + 2 HCl + 2 CO → [vacancy, 2 H] + CoCl₂(CO)₂. In r²SCAN+rVV10 another spin of CoCl₂(CO)₂ lies within 0.3 eV, which the other methods didn't calculate and may prefer. The Co ion's spin changes, on which methods differ much. HSE06-D3(BJ) and rev-vdW-DF2 are less sure here. Its own record lists a doubt.", "r²SCAN+rVV10": -1.87, "HSE06-D3(BJ)": -0.9, "rev-vdW-DF2": -2.88, "RPBE": -2.34}, {"member": "NH₃", "note": "[surface] + 2 HCl + 2 NH₃ → [vacancy, 2 H] + CoCl₂(NH₃)₂. In r²SCAN+rVV10 another spin of CoCl₂(NH₃)₂ lies within 0.3 eV, which the other methods didn't calculate and may prefer. HSE06-D3(BJ) and rev-vdW-DF2 are less sure here. Its own record lists a doubt.", "r²SCAN+rVV10": -2.26, "HSE06-D3(BJ)": -2.03, "rev-vdW-DF2": -2.59, "RPBE": -2.28}, {"member": "PMe₃", "note": "[surface] + 2 HCl + 2 PMe₃ → [vacancy, 2 H] + CoCl₂(PMe₃)₂. In r²SCAN+rVV10 another spin of CoCl₂(PMe₃)₂ lies within 0.3 eV, which the other methods didn't calculate and may prefer. HSE06-D3(BJ) and rev-vdW-DF2 are less sure here. Its own record lists a doubt.", "r²SCAN+rVV10": -2.94, "HSE06-D3(BJ)": -2.54, "rev-vdW-DF2": -3.4, "RPBE": -2.79}, {"member": "py", "note": "[surface] + 2 HCl + 2 pyridine → [vacancy, 2 H] + CoCl₂(py)₂. HSE06-D3(BJ) and rev-vdW-DF2 are less sure here. Its own record lists a doubt.", "r²SCAN+rVV10": -2.64, "HSE06-D3(BJ)": -2.34, "rev-vdW-DF2": -3.0, "RPBE": -2.4}], "agreement": {"margin": 0.03, "all methods but RPBE": {"on_each_member's_sign": {"agree": 4, "disagree": 0}, "on_each_pair's_order": {"agree": 5, "disagree": 1}}, "all methods": {"on_each_member's_sign": {"agree": 4, "disagree": 0}, "on_each_pair's_order": {"agree": 5, "disagree": 1}}, "HSE06-D3(BJ) against r²SCAN+rVV10": {"on_each_member's_sign": {"agree": 4, "disagree": 0}, "on_each_pair's_order": {"agree": 6, "disagree": 0}, "mean_difference": 0.475, "mean_absolute_difference_as_percent_of_the_mean_size": 19.6, "mean_absolute_difference_in_changes_between_members_as_percent_of_their_mean_size": 64.6}, "rev-vdW-DF2 against r²SCAN+rVV10": {"on_each_member's_sign": {"agree": 4, "disagree": 0}, "on_each_pair's_order": {"agree": 5, "disagree": 1}, "mean_difference": -0.54, "mean_absolute_difference_as_percent_of_the_mean_size": 22.2, "mean_absolute_difference_in_changes_between_members_as_percent_of_their_mean_size": 59.6}, "RPBE against r²SCAN+rVV10": {"on_each_member's_sign": {"agree": 4, "disagree": 0}, "on_each_pair's_order": {"agree": 5, "disagree": 1}, "mean_difference": -0.025, "mean_absolute_difference_as_percent_of_the_mean_size": 9.1, "mean_absolute_difference_in_changes_between_members_as_percent_of_their_mean_size": 64.1}}}, {"quantity": "the energy of the whole removal from the bulk crystal, in eV", "methods_and_checks": ["A model of a step in thermal atomic layer etching. Materials and reagents are varied systematically, so this pair needn't be a known or workable etch. Each value is the energy of its equation's right side less the left, so a large positive one is a very unfavourable step. What isn't in square brackets is a gas. Each gas is the one written molecule, though some would condense or form dimers, as those of Al and Ga do strongly. Plane-wave PAW DFT, with no zero-point terms. Learned potentials proposed the structures, r²SCAN+rVV10 converged them, and any other method is a single point on those. RPBE has no dispersion term, so can put a state that dispersion binds, as it does a large adsorbed molecule, far too high. This sort of step hasn't been checked against measurements on surfaces. With two or more ligands on the atom, one search alone can miss a far lower form. "], "members": [{"member": "CO", "note": "[Co's share of the crystal] + 2 HCl + 2 CO → CoCl₂(CO)₂ + H₂O. In r²SCAN+rVV10 another spin of CoCl₂(CO)₂ lies within 0.3 eV, which the other methods didn't calculate and may prefer. The Co ion's spin changes, on which methods differ much. Its own record lists a doubt.", "r²SCAN+rVV10": -1.2, "rev-vdW-DF2": -1.88, "RPBE": -2.14}, {"member": "NH₃", "note": "[Co's share of the crystal] + 2 HCl + 2 NH₃ → CoCl₂(NH₃)₂ + H₂O. In r²SCAN+rVV10 another spin of CoCl₂(NH₃)₂ lies within 0.3 eV, which the other methods didn't calculate and may prefer. Its own record lists a doubt.", "r²SCAN+rVV10": -1.59, "HSE06-D3(BJ)": -1.73, "rev-vdW-DF2": -1.59, "RPBE": -2.09}, {"member": "PMe₃", "note": "[Co's share of the crystal] + 2 HCl + 2 PMe₃ → CoCl₂(PMe₃)₂ + H₂O. In r²SCAN+rVV10 another spin of CoCl₂(PMe₃)₂ lies within 0.3 eV, which the other methods didn't calculate and may prefer. Its own record lists a doubt.", "r²SCAN+rVV10": -2.28, "HSE06-D3(BJ)": -2.24, "rev-vdW-DF2": -2.4, "RPBE": -2.6}, {"member": "py", "note": "[Co's share of the crystal] + 2 HCl + 2 pyridine → CoCl₂(py)₂ + H₂O. Its own record lists a doubt.", "r²SCAN+rVV10": -1.97, "HSE06-D3(BJ)": -2.04, "rev-vdW-DF2": -2.01, "RPBE": -2.21}]}]}